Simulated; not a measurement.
{"title": "Electromigration barriers: the Ni antisite with a vacancy in Ni2Al3", "crystal": {"formula": "Ni2Al3", "structure": "D513", "space group": "P-3m1 (164)", "r²SCAN conventional cell's edges in Å, and its angles": [4.006, 4.006, 4.866, 90.0, 90.0, 120.0]}, "method": "Plane-wave PAW DFT in our DFT code, in a periodic cell of 135 sites, at the perfect crystal's lattice at 0 K, with no spin–orbit coupling or zero-point energy. The learned potential PET-MAD proposed the starting structures, and gives none of the values. Structures and vibrations are r²SCAN's, without spin, with 0.25 eV of Gaussian smearing and k-points about 0.26 Å⁻¹ apart. Energies are single points on an interpolated mesh that is three times as fine, extrapolated from 0.15 eV of smearing to none, each with a search for lower electronic and magnetic states at 0.30 Å⁻¹. PBEsol and RPBE take those structures, scaled to their own volumes of the crystal. The smooth cutoff's middle is 480 eV in r²SCAN and 360 eV in the others. Each energy is corrected to zero pressure, by r²SCAN's stress and bulk modulus. The vibrations of the saddle of hop 4, the saddle of hop 5, the saddle of hop 6, the saddle of hop 7, the saddle of hop 8, the saddle of hop 9, the saddle of hop 12 and the saddle of hop 15 were run separately, in 133 minutes on an H100, and aren't among its listed runs.", "lab_check": "This method missed its lab check. The main method differed from the measured values of 12 energies of vacancies' formation and migration by 12% on average; 5 elements' activation energies of self-diffusion by 3% on average; 5 elements' diffusion coefficients at high temperatures by a factor of 6.9 on average (all too low); 7 tracers' activation energies in compounds by 27% on average (5 too high); and 4 tracers' diffusion coefficients in compounds by a factor of 110 on average (all too low). Those are in Al, Co, Cu, Mo, MoSi2, Ni2Si, Ni3Al, NiAl, TiAl and W, and we found no firm value for Ru, Rh or Ir. Only the compounds' tracers were outside our limits. Compounds were taken as exactly stoichiometric, though a slight excess of one element can move their energies by more than these misses.", "our_tests": "In r²SCAN, in five or six crystals of high symmetry, cells of over twice the size moved 24 single defects' formation energies by 2% on average (0.13 eV at most), and 10 vacancies' barriers by 2% (0.08 eV). One of those cells' 9 searches for an interstitial missed its lowest form, by 0.2 eV. Denser k-points moved such energies by under 1% on average, and prefactors by up to threefold. A second search, on another potential, repeated 20 of 20 defects' barriers, and VASP's single points differed on 13 by under 1% on average (0.04 eV at most). A search can still miss a lower form or route. ", "about": "As this defect travels it carries 2 Al atoms the other way and 1 Ni atom with it. A migration barrier is the highest saddle of the lowest route found on which the defect advances without end, over the lowest form that has the same atoms, which needn't lie on that route. How much it carries depends on its number too, so the activation energy adds its formation energy, with atoms taken from or given to the bulk. That is an effective energy at 300 °C, with the chemical potentials that the bulk's single defects set at the exact composition. Rates are from classical harmonic transition-state theory, with the forms in equilibrium with each other, and are poor for barriers under about 0.15 eV. All methods use r²SCAN's vibrations of all the free atoms, in which any mode under 1.0 THz counts as that, but for a saddle's unstable one. Diffusion is that of a walk on the listed hops. A hop with no prefactor of its own takes that of r²SCAN's limiting one, and a form with no vibrations of its own takes the entropy of r²SCAN's lowest. The walk's count of parallel paths can be threefold off. The temperatures stand for a working chip, an accelerated test and the hottest step in making its wiring, at zero pressure. The current's force isn't calculated here. Lengths are in Å, volumes in Å³, charges in e and moments in μB. Directions have three indices. Bader charges are rough, and are left out where the program found their basins unstable. In r²SCAN the Ni antisite with a vacancy rests at 0 K as Ni vacancy and 2 × Ni on Al's site, which is 0.20 eV lower, and its barrier counts from there.", "search": {"about": "The potential tried hops of near atoms of either element into an empty site, and of two in a chain where one alone fell back. The defect had to stay within about 5 Å across, with at most three further misplaced atoms or empty sites. It sought no saddle over 7 eV. r²SCAN screened the likely hops by single points, and refined the lowest routes by climbing-image elastic bands.", "on the potential": {"forms": 280, "elastic bands": 890}, "in r²SCAN": {"single points": 53, "relaxations": 16, "elastic bands": 15}}, "effective formation energy of its lowest form, eV": {"r²SCAN": 5.39, "PBEsol": 5.02, "RPBE": 4.61, "spread": "0.79 eV, or 16% of their mean size"}, "binding energy of form 1 against its parts far apart (Ni vacancy and 2 × Ni on Al's site), in eV, positive if bound": {"r²SCAN": 0.67, "PBEsol": 0.69, "RPBE": 0.65}, "supercell": [[-6.009, -10.4079, 0.0], [-12.018, 0.0, 0.0], [0.0, 0.0, -14.5993]], "perfect crystal, in r²SCAN": {"Al": {"mean Bader charge": 1.83, "mean Bader volume": 7.0}, "Ni": {"mean Bader charge": -2.75, "mean Bader volume": 23.3}}, "forms, with energies over each method's lowest": [{"form": 1, "energy, eV": {"r²SCAN": 0.0, "PBEsol": 0.0, "RPBE": 0.0}, "in r²SCAN": {"parts": [{"part": "Ni vacancy", "neighbours": {"Al": "1 at 2.01, 2 at 2.22, 1 at 2.30, 1 at 2.34, 1 at 2.61", "Ni": "2 at 2.50, 1 at 2.70, 2 at 2.74"}, "neighbours in the perfect cell": {"Al": "4 at 2.42, 1 at 2.44, 3 at 2.52", "Ni": "3 at 2.72"}, "neighbours' mean Bader charges": {"Al": 1.67, "Ni": -2.02}}, {"part": "Ni on Al's site", "site's multiplicity and symmetry": "2, 3m.", "neighbours": {"Ni": "1 at 2.45, 1 at 2.48, 1 at 2.54, 1 at 2.57", "Al": "1 at 2.51, 1 at 2.54, 1 at 2.56, 1 at 2.58, 1 at 2.65, 1 at 2.81"}, "Bader charge": -0.93, "Bader volume": 17.6}, {"part": "Ni on Al's site", "site's multiplicity and symmetry": "2, 3m.", "neighbours": {"Ni": "1 at 2.45, 1 at 2.48, 1 at 2.54, 1 at 2.57", "Al": "1 at 2.51, 1 at 2.54, 1 at 2.56, 1 at 2.58, 1 at 2.65, 1 at 2.81"}, "Bader charge": -0.93, "Bader volume": 17.6}], "the parts' distances from each other, from an antisite's lattice site": [2.52, 2.52, 4.01], "structure": {"elements, in order": "Al79Ni55", "positions": [[-12.0083, -6.9372, -9.7158], [-10.0151, -5.5973, -7.8673], [-11.9137, -6.8068, -5.0346], [-11.9964, -4.6319, -1.72], [-10.015, -5.7525, -3.2351], [-12.016, -6.9332, -0.0034], [-12.0196, -4.6361, -11.452], [-10.015, -5.787, -12.886], [-8.0218, -6.9372, -9.7158], [-6.1372, -5.7139, -7.9681], [-8.1163, -6.8067, -5.0347], [-8.0335, -4.6319, -1.7199], [-6.0367, -5.7702, -3.1571], [-8.0139, -6.9332, -0.0034], [-8.0104, -4.6362, -11.4519], [-6.0058, -5.7829, -12.8842], [-10.015, -3.4682, -9.7885], [-10.015, -1.1472, -6.5805], [-8.033, -2.4688, -7.96], [-10.0149, -3.7897, -5.3322], [-10.0149, -1.1585, -1.7132], [-8.0293, -2.3321, -3.1507], [-10.015, -3.4699, 0.0072], [-10.015, -1.1478, -11.4354], [-8.0115, -2.3107, -12.8808], [-4.006, -6.9282, -9.6677], [-4.006, -4.6679, -6.589], [-13.8927, -5.7138, -7.968], [-4.006, -6.9368, -4.8397], [-4.006, -4.6356, -1.7175], [-13.9931, -5.7702, -3.1571], [-4.006, -6.9368, -0.0016], [-4.006, -4.6361, -11.4337], [-14.0241, -5.7829, -12.8843], [-6.0108, -3.4758, -9.7361], [-6.0342, -1.1474, -6.5792], [-4.006, -2.3219, -8.0053], [-6.0396, -3.4859, -4.9934], [-6.0138, -1.152, -1.7201], [-4.006, -2.3296, -3.1656], [-6.0114, -3.4689, -0.0079], [-6.0098, -1.1525, -11.436], [-4.006, -2.3138, -12.8852], [-8.0176, -0.0115, -9.6959], [-14.0338, -8.0835, -6.5786], [-12.0392, -9.2553, -8.0207], [-8.0116, -0.0055, -4.8591], [-14.0232, -8.0888, -1.7194], [-12.0148, -9.2249, -3.1672], [-8.0107, 0.0022, -0.0021], [-14.026, -8.0929, -11.4338], [-12.0158, -9.2474, -12.8852], [-2.0011, -3.4758, -9.7362], [-1.9778, -1.1473, -6.5792], [-11.9969, -2.469, -7.9599], [-1.9724, -3.4859, -4.9935], [-1.9981, -1.1521, -1.72], [-12.0006, -2.3321, -3.1506], [-2.0006, -3.4688, -0.0079], [-2.0022, -1.1525, -11.436], [-12.0184, -2.3107, -12.8808], [-4.006, 0.0046, -9.7034], [-10.0151, -8.1845, -6.604], [-7.9909, -9.2552, -8.0207], [-4.0059, -0.0135, -4.861], [-10.015, -8.0591, -1.7298], [-8.0151, -9.2249, -3.1672], [-4.006, 0.0035, -0.0135], [-10.015, -8.0892, -11.43], [-8.0142, -9.2474, -12.8852], [0.0055, -0.0115, -9.6958], [-5.9962, -8.0836, -6.5786], [-16.024, -9.2581, -8.0172], [-0.0004, -0.0055, -4.8591], [-6.0067, -8.0888, -1.7194], [-16.024, -9.2638, -3.169], [-0.0012, 0.0022, -0.0021], [-6.004, -8.0928, -11.4339], [-16.024, -9.2489, -12.8854], [-11.9968, -4.6348, -9.0715], [-8.0271, -4.6638, -6.5955], [-12.0243, -4.5886, -4.146], [-10.015, -5.7803, -0.712], [-12.0208, -4.6235, -13.8885], [-10.015, -5.7913, -10.4345], [-8.0332, -4.6348, -9.0713], [-6.0053, -5.8012, -5.5586], [-8.0055, -4.5885, -4.1459], [-6.0098, -5.7826, -0.7102], [-8.0092, -4.6236, -13.8884], [-6.004, -5.7896, -10.4306], [-10.015, -1.1799, -9.0087], [-8.0523, -2.3217, -5.5496], [-10.015, -1.2, -4.1596], [-8.0145, -2.3094, -0.7041], [-10.015, -1.1516, -13.8833], [-8.0079, -2.306, -10.4362], [-4.0059, -4.6248, -9.0086], [-14.0246, -5.8012, -5.5586], [-4.006, -4.6149, -4.1613], [-14.0201, -5.7826, -0.7102], [-4.006, -4.6232, -13.8864], [-14.026, -5.7896, -10.4306], [-6.0178, -1.1706, -9.0105], [-4.0059, -2.3189, -5.5784], [-6.0099, -1.1665, -4.1579], [-4.006, -2.3134, -0.7157], [-6.0062, -1.153, -13.8882], [-4.006, -2.3099, -10.4392], [-14.0168, -8.0872, -9.0123], [-12.0149, -9.216, -5.5797], [-13.9988, -8.0846, -4.1636], [-12.0162, -9.2435, -0.7166], [-14.0208, -8.0945, -13.8862], [-12.0186, -9.2533, -10.4376], [-1.9942, -1.1706, -9.0105], [-11.9776, -2.3216, -5.5495], [-2.002, -1.1665, -4.1579], [-12.0154, -2.3094, -0.7041], [-2.0058, -1.153, -13.8882], [-12.0221, -2.3059, -10.4362], [-10.015, -8.0706, -8.9907], [-8.015, -9.216, -5.5797], [-10.0149, -8.0901, -4.1837], [-8.0137, -9.2435, -0.7166], [-10.015, -8.0978, -13.8894], [-8.0114, -9.2533, -10.4376], [-6.0132, -8.0871, -9.0123], [-16.0239, -9.2482, -5.5855], [-6.0312, -8.0846, -4.1636], [-16.024, -9.2503, -0.7165], [-6.0091, -8.0945, -13.8862], [-16.024, -9.25, -10.4319], [-12.0027, -4.6639, -6.5953]]}}}, {"form": 2, "energy, eV": {"r²SCAN": 0.2, "PBEsol": 0.42, "RPBE": 0.22}, "in r²SCAN": {"parts": [{"part": "Al vacancy", "site's multiplicity and symmetry": "1, -3m."}, {"part": "Ni on Al's site", "site's multiplicity and symmetry": "2, 3m."}], "the parts' distances from each other, from an antisite's lattice site": [3.91]}}, {"form": 3, "energy, eV": {"r²SCAN": 0.28, "PBEsol": 0.49, "RPBE": 0.28}, "in r²SCAN": {"parts": [{"part": "Al vacancy", "site's multiplicity and symmetry": "1, -3m."}, {"part": "Ni on Al's site", "site's multiplicity and symmetry": "2, 3m."}], "the parts' distances from each other, from an antisite's lattice site": [4.93]}}, {"form": 4, "energy, eV": {"r²SCAN": 0.31, "PBEsol": 0.47, "RPBE": 0.36}, "in r²SCAN": {"parts": [{"part": "Al vacancy", "site's multiplicity and symmetry": "2, 3m."}, {"part": "Ni on Al's site", "site's multiplicity and symmetry": "2, 3m."}], "the parts' distances from each other, from an antisite's lattice site": [4.01]}}, {"form": 5, "energy, eV": {"r²SCAN": 0.31, "PBEsol": 0.49, "RPBE": 0.37}, "in r²SCAN": {"parts": [{"part": "Al vacancy", "site's multiplicity and symmetry": "2, 3m."}, {"part": "Ni on Al's site", "site's multiplicity and symmetry": "2, 3m."}], "the parts' distances from each other, from an antisite's lattice site": [4.13]}}, {"form": 6, "energy, eV": {"r²SCAN": 0.32, "PBEsol": 0.58, "RPBE": 0.35}, "in r²SCAN": {"parts": [{"part": "Al vacancy", "site's multiplicity and symmetry": "1, -3m."}, {"part": "Ni on Al's site", "site's multiplicity and symmetry": "2, 3m."}], "the parts' distances from each other, from an antisite's lattice site": [2.88]}}, {"form": 7, "energy, eV": {"r²SCAN": 0.36, "PBEsol": 0.53, "RPBE": 0.41}, "in r²SCAN": {"parts": [{"part": "Al vacancy", "site's multiplicity and symmetry": "2, 3m."}, {"part": "Ni on Al's site", "site's multiplicity and symmetry": "2, 3m."}], "the parts' distances from each other, from an antisite's lattice site": [4.85]}}, {"form": 8, "energy, eV": {"r²SCAN": 0.47, "PBEsol": 0.5, "RPBE": 0.45}, "in r²SCAN": {"parts": ["Ni vacancy", {"part": "Ni on Al's site", "site's multiplicity and symmetry": "2, 3m.", "moment": 0.4}, {"part": "Ni on Al's site", "site's multiplicity and symmetry": "2, 3m."}], "the parts' distances from each other, from an antisite's lattice site": [2.42, 2.52, 4.13]}}, {"form": 9, "energy, eV": {"r²SCAN": 0.47, "PBEsol": 0.69, "RPBE": 0.57}, "in r²SCAN": {"parts": [{"part": "Al vacancy", "site's multiplicity and symmetry": "2, 3m."}, {"part": "Ni on Al's site", "site's multiplicity and symmetry": "1, -3m."}], "the parts' distances from each other, from an antisite's lattice site": [3.91]}}, {"form": 10, "energy, eV": {"r²SCAN": 0.52, "PBEsol": 0.77, "RPBE": 0.57}, "in r²SCAN": {"parts": [{"part": "Al vacancy", "site's multiplicity and symmetry": "2, 3m."}, {"part": "Ni on Al's site", "site's multiplicity and symmetry": "2, 3m."}], "the parts' distances from each other, from an antisite's lattice site": [2.73]}}, {"form": 11, "energy, eV": {"r²SCAN": 0.54, "PBEsol": 0.82, "RPBE": 0.58}, "in r²SCAN": {"parts": [{"part": "Al vacancy", "site's multiplicity and symmetry": "1, -3m."}, {"part": "Ni on Al's site", "site's multiplicity and symmetry": "1, -3m.", "moment": 0.41}], "the parts' distances from each other, from an antisite's lattice site": [4.01]}}, {"form": 12, "energy, eV": {"r²SCAN": 0.62, "PBEsol": 0.85, "RPBE": 0.72}, "in r²SCAN": {"parts": [{"part": "Al vacancy", "site's multiplicity and symmetry": "2, 3m."}, {"part": "Ni on Al's site", "site's multiplicity and symmetry": "1, -3m.", "moment": 0.52}], "the parts' distances from each other, from an antisite's lattice site": [4.93]}}, {"form": 13, "energy, eV": {"r²SCAN": 0.69, "PBEsol": 0.94, "RPBE": 0.78}, "in r²SCAN": {"parts": [{"part": "Al vacancy", "site's multiplicity and symmetry": "2, 3m."}, {"part": "Ni on Al's site", "site's multiplicity and symmetry": "1, -3m.", "moment": 0.45}], "the parts' distances from each other, from an antisite's lattice site": [2.88]}}, {"form": 14, "energy, eV": {"r²SCAN": 0.83, "PBEsol": 1.14, "RPBE": 0.82}, "in r²SCAN": {"parts": [{"part": "Al vacancy", "site's multiplicity and symmetry": "2, 3m."}, {"part": "Al vacancy", "site's multiplicity and symmetry": "1, -3m."}, {"part": "Ni interstitial", "neighbours": {"Al": "4 at 2.46, 1 at 2.51, 1 at 2.58", "Ni": "2 at 2.71, 1 at 2.75, 3 at 2.93"}}], "the parts' distances from each other": [2.88, 2.36, 2.32]}}, {"form": 15, "energy, eV": {"r²SCAN": 0.87, "PBEsol": 1.19, "RPBE": 0.87}, "in r²SCAN": {"parts": [{"part": "Al vacancy", "site's multiplicity and symmetry": "2, 3m."}, {"part": "Al vacancy", "site's multiplicity and symmetry": "2, 3m."}, {"part": "Ni interstitial", "neighbours": {"Al": "2 at 2.45, 2 at 2.47, 2 at 2.50", "Ni": "6 at 2.85"}}], "the parts' distances from each other": [2.73, 2.41, 2.41]}}, {"form": 16, "energy, eV": {"r²SCAN": 0.88, "PBEsol": 1.17, "RPBE": 0.9}, "in r²SCAN": {"parts": [{"part": "Al vacancy", "site's multiplicity and symmetry": "2, 3m."}, {"part": "Al vacancy", "site's multiplicity and symmetry": "2, 3m."}, {"part": "Ni interstitial", "neighbours": {"Al": "4 at 2.44, 2 at 2.50", "Ni": "4 at 2.84, 2 at 2.88"}}], "the parts' distances from each other": [4.85, 2.42, 2.42]}}], "hops, with energies likewise": [{"hop": 1, "from form": 4, "to form": 7, "moves": ["Al goes 2.4 Å along about ⟨12-1⟩, from Al's site to Al's site"], "saddle, eV": {"r²SCAN": 1.0, "PBEsol": 1.05, "RPBE": 0.92}}, {"hop": 2, "from form": 14, "to form": 13, "moves": ["Ni goes 2.38 Å along about ⟨001⟩, from off the sites to Al's site"], "saddle, eV": {"r²SCAN": 1.13, "PBEsol": 1.33, "RPBE": 1.1}}, {"hop": 3, "from form": 9, "to form": 12, "moves": ["Al goes 2.38 Å along about ⟨12-1⟩, from Al's site to Al's site"], "saddle, eV": {"r²SCAN": 1.21, "PBEsol": 1.29, "RPBE": 1.17}}, {"hop": 4, "from form": 6, "to form": 4, "moves": ["Al goes 2.65 Å along about ⟨211⟩, from Al's site to Al's site"], "saddle, eV": {"r²SCAN": 1.19, "PBEsol": 1.31, "RPBE": 1.1}, "r²SCAN Vineyard prefactor from form 1, THz": 0.8}, {"hop": 5, "from form": 4, "to form": 10, "moves": ["Al goes 2.5 Å along about ⟨211⟩, from Al's site to Al's site"], "saddle, eV": {"r²SCAN": 1.18, "PBEsol": 1.27, "RPBE": 1.1}, "r²SCAN Vineyard prefactor from form 1, THz": 1.1}, {"hop": 6, "from form": 4, "to form": 3, "moves": ["Al goes 2.74 Å along about ⟨12-1⟩, from Al's site to Al's site"], "saddle, eV": {"r²SCAN": 1.25, "PBEsol": 1.33, "RPBE": 1.15}, "r²SCAN Vineyard prefactor from form 1, THz": 1.1}, {"hop": 7, "from form": 13, "to form": 9, "moves": ["Al goes 2.39 Å along about ⟨-111⟩, from Al's site to Al's site"], "saddle, eV": {"r²SCAN": 1.27, "PBEsol": 1.38, "RPBE": 1.24}, "r²SCAN Vineyard prefactor from form 1, THz": 0.79}, {"hop": 8, "from form": 5, "to form": 3, "moves": ["Al goes 2.76 Å along about ⟨-111⟩, from Al's site to Al's site"], "saddle, eV": {"r²SCAN": 1.32, "PBEsol": 1.41, "RPBE": 1.21}, "r²SCAN Vineyard prefactor from form 1, THz": 1.2}, {"hop": 9, "from form": 8, "to form": 5, "moves": ["Ni goes 2.51 Å along about ⟨2-21⟩, from Al's site to Ni's site"], "saddle, eV": {"r²SCAN": 1.34, "PBEsol": 1.43, "RPBE": 1.22}, "r²SCAN Vineyard prefactor from form 1, THz": 1.7}, {"hop": 10, "from form": 6, "to form": 14, "moves": ["Ni goes 2.39 Å, from Al's site to off the sites"], "saddle, eV": {"r²SCAN": 1.31, "PBEsol": 1.53, "RPBE": 1.23}, "r²SCAN Vineyard prefactor from form 1, THz": 0.35}, {"hop": 11, "from form": 10, "to form": 15, "moves": ["Ni goes 2.42 Å, from Al's site to off the sites"], "saddle, eV": {"r²SCAN": 1.4, "PBEsol": 1.61, "RPBE": 1.3}, "r²SCAN Vineyard prefactor from form 1, THz": 0.48}, {"hop": 12, "from form": 4, "to form": 1, "moves": ["Ni goes 2.57 Å, from Ni's site to Al's site"], "saddle, eV": {"r²SCAN": 1.44, "PBEsol": 1.5, "RPBE": 1.28}, "r²SCAN Vineyard prefactor from form 1, THz": 2.5}, {"hop": 13, "from form": 5, "to form": 8, "moves": ["Ni goes 2.29 Å along about ⟨001⟩, from Ni's site to Al's site"], "saddle, eV": {"r²SCAN": 1.41, "PBEsol": 1.48, "RPBE": 1.33}, "r²SCAN Vineyard prefactor from form 1, THz": 0.96}, {"hop": 14, "from form": 12, "to form": 11, "moves": ["Al goes 2.74 Å along about ⟨211⟩, from Al's site to Al's site"], "saddle, eV": {"r²SCAN": 1.56, "PBEsol": 1.7, "RPBE": 1.49}}, {"hop": 15, "from form": 7, "to form": 16, "moves": ["Ni goes 2.42 Å, from Al's site to off the sites"], "saddle, eV": {"r²SCAN": 1.53, "PBEsol": 1.66, "RPBE": 1.42}, "r²SCAN Vineyard prefactor from form 1, THz": 1.2}], "directions": {"in the basal plane": {"the hops in one period of r²SCAN's route, each in some orientation and sense": [10, 2, 7, 7, 2, 10, 4, 6, 6, 4], "limiting hop": {"r²SCAN": 10, "PBEsol": 13, "RPBE": 7}, "migration barrier, eV": {"r²SCAN": 1.31, "PBEsol": 1.48, "RPBE": 1.24, "spread": "0.25 eV, or 18% of their mean size"}, "form 1 isn't on this route, whose barrier from its own lowest form is, in eV": {"r²SCAN": 1.03, "PBEsol": 1.06, "RPBE": 0.95}, "each method's limiting saddle over the plain Ni antisite with a vacancy, eV": {"r²SCAN": 1.11, "PBEsol": 1.07, "RPBE": 1.01}, "activation energy, with its formation, eV": {"r²SCAN": 6.7, "PBEsol": 6.51, "RPBE": 5.84, "spread": "0.86 eV, or 13% of their mean size"}, "r²SCAN migration volume": 5.9, "rates": {"r²SCAN unstable mode, i THz": 3.0, "r²SCAN Vineyard prefactor from form 1, in the fixed cell, THz": 0.35, "prefactor with thermal expansion, as used, THz": 2.7, "prefactor in a method with another limiting hop or lowest form, from r²SCAN's vibrations of those, with thermal expansion, as used, THz": {"PBEsol": 10.0, "RPBE": 9.3}, "log10 of the passages over one such saddle each way, per second, over the number of defects in the lowest form": {"100 °C": {"r²SCAN": -5.2, "PBEsol": -7.1, "RPBE": -3.7, "spread": 3.4}, "300 °C": {"r²SCAN": 0.9, "PBEsol": -0.1, "RPBE": 2.1, "spread": 2.2}, "400 °C": {"r²SCAN": 2.6, "PBEsol": 1.9, "RPBE": 3.7, "spread": 1.8}}}, "log10 of the defect's own diffusion coefficient at 300 °C, in cm²/s": {"r²SCAN": -14.4, "PBEsol": -15.4, "RPBE": -13.4}, "limiting saddle, in r²SCAN": {"moving atoms": [{"element": "Ni", "off the straight line": 0.24, "neighbours": {"Ni": "2 at 2.33, 1 at 2.61, 1 at 2.65", "Al": "2 at 2.43, 2 at 2.94"}, "Bader charge": -0.48, "Bader volume": 16.7, "moment": 0.44}], "structure": {"elements, in order": "Al79Ni55", "positions": [[-12.018, -6.9382, -9.6693], [-10.0141, -5.7311, -8.0239], [-12.018, -4.6489, -1.7369], [-10.0217, -5.7921, -3.1601], [-12.018, -6.9393, 0.0122], [-12.018, -4.6473, -11.4401], [-10.0143, -5.7799, -12.8911], [-8.0141, -6.9424, -9.7268], [-7.9952, -4.6222, -6.5714], [-6.009, -5.787, -8.0206], [-8.0095, -6.9416, -4.8568], [-8.0155, -4.6249, -1.7153], [-6.009, -5.7745, -3.1542], [-8.0136, -6.939, -0.0078], [-8.013, -4.6307, -11.4445], [-6.009, -5.7846, -12.889], [-10.0153, -3.4745, -9.7431], [-10.0309, -1.148, -6.5855], [-8.0098, -2.307, -8.0178], [-10.0547, -3.48, -4.9477], [-10.0249, -1.1585, -1.7218], [-8.0203, -2.3106, -3.1581], [-10.0166, -3.4734, -0.0087], [-10.0271, -1.1604, -11.4407], [-8.0147, -2.3151, -12.8879], [-4.0039, -6.9424, -9.7268], [-4.0229, -4.6222, -6.5714], [-14.022, -5.731, -8.024], [-4.0084, -6.9416, -4.8568], [-4.0024, -4.625, -1.7153], [-14.0143, -5.7921, -3.16], [-4.0043, -6.939, -0.0077], [-4.0049, -4.6308, -11.4445], [-14.0216, -5.7799, -12.891], [-6.009, -3.4717, -9.7299], [-6.009, -1.1362, -6.5704], [-4.0081, -2.307, -8.0178], [-6.009, -3.4644, -4.8603], [-6.0089, -1.1428, -1.7175], [-3.9976, -2.3106, -3.1581], [-6.009, -3.4672, -0.008], [-6.009, -1.1561, -11.4435], [-4.0032, -2.3151, -12.8879], [-8.0148, -0.0019, -9.7393], [-13.9428, -8.0278, -6.5763], [-12.018, -9.2696, -8.0261], [-8.0039, 0.0203, -4.8812], [-14.0131, -8.0907, -1.7136], [-12.018, -9.2114, -3.1683], [-8.0123, -0.0002, -0.0039], [-14.0176, -8.0906, -11.4437], [-12.018, -9.2512, -12.886], [-2.0027, -3.4745, -9.7431], [-1.9871, -1.148, -6.5855], [-12.0179, -2.4277, -7.9624], [-1.9632, -3.48, -4.9478], [-1.9931, -1.1585, -1.7218], [-12.018, -2.3697, -3.1795], [-2.0013, -3.4734, -0.0088], [-1.9908, -1.1604, -11.4407], [-12.018, -2.3308, -12.8885], [-4.0031, -0.0019, -9.7393], [-10.0929, -8.028, -6.5763], [-8.0404, -9.2379, -8.0134], [-4.014, 0.0203, -4.8811], [-10.0228, -8.0907, -1.7136], [-8.037, -9.2399, -3.1625], [-4.0056, -0.0002, -0.0039], [-10.0183, -8.0906, -11.4437], [-8.0136, -9.2544, -12.8895], [0.0001, -0.0138, -9.6842], [-6.0089, -8.1016, -6.5804], [-15.9954, -9.2379, -8.0134], [0.0, 0.014, -4.8327], [-6.009, -8.0987, -1.7189], [-15.9989, -9.24, -3.1625], [0.0, -0.0074, -0.0066], [-6.009, -8.1061, -11.4419], [-16.0223, -9.2544, -12.8895], [-12.018, -4.641, -9.037], [-9.9662, -5.7826, -5.55], [-12.018, -4.7617, -4.2588], [-10.0197, -5.7821, -0.7163], [-12.018, -4.6279, -13.8932], [-10.0111, -5.7903, -10.4499], [-8.0128, -4.6258, -9.0157], [-6.009, -5.7799, -5.5778], [-8.016, -4.6123, -4.152], [-6.009, -5.7827, -0.7117], [-8.0115, -4.6262, -13.8902], [-6.009, -5.7844, -10.4444], [-10.011, -1.1669, -9.0177], [-8.0111, -2.3062, -5.5795], [-10.008, -1.1589, -4.1559], [-8.0137, -2.3106, -0.7129], [-10.018, -1.1611, -13.8909], [-8.0113, -2.3166, -10.447], [-4.0053, -4.6258, -9.0157], [-14.0698, -5.7826, -5.55], [-4.0019, -4.6123, -4.1519], [-14.0162, -5.7821, -0.7163], [-4.0064, -4.6262, -13.8902], [-14.0249, -5.7903, -10.4499], [-6.009, -1.1605, -9.0224], [-4.0068, -2.3062, -5.5795], [-6.009, -1.1572, -4.1472], [-4.0043, -2.3105, -0.7128], [-6.009, -1.1561, -13.8866], [-4.0066, -2.3167, -10.447], [-14.0271, -8.1007, -9.0282], [-12.0179, -9.1999, -5.586], [-13.9915, -8.0709, -4.1553], [-12.018, -9.2486, -0.7097], [-14.0233, -8.0966, -13.8884], [-12.018, -9.2468, -10.4418], [-2.0069, -1.1669, -9.0177], [-12.0179, -2.2423, -5.5614], [-2.01, -1.1589, -4.1559], [-12.018, -2.3278, -0.7313], [-1.9999, -1.1611, -13.8909], [-12.018, -2.3272, -10.419], [-10.0088, -8.1007, -9.0283], [-8.0108, -9.2474, -5.5829], [-10.0444, -8.0709, -4.1553], [-8.0121, -9.2533, -0.716], [-10.0126, -8.0966, -13.8884], [-8.0025, -9.2589, -10.4476], [-6.009, -8.0958, -9.0199], [-16.0251, -9.2474, -5.5828], [-6.009, -8.0894, -4.1518], [-16.0238, -9.2533, -0.716], [-6.009, -8.0982, -13.8899], [-16.0334, -9.2588, -10.4476], [-12.0181, -5.801, -6.6553]]}}}, "along c": {"the hops in one period of r²SCAN's route, each in some orientation and sense": [13, 9, 8, 6, 5, 11, 11, 5, 6, 8], "limiting hop": {"r²SCAN": 13, "PBEsol": 11, "RPBE": 13}, "migration barrier, eV": {"r²SCAN": 1.41, "PBEsol": 1.61, "RPBE": 1.33, "spread": "0.28 eV, or 19% of their mean size"}, "form 1 isn't on this route, whose barrier from its own lowest form is, in eV": {"r²SCAN": 1.13, "PBEsol": 1.13, "RPBE": 1.05}, "each method's limiting saddle over the plain Ni antisite with a vacancy, eV": {"r²SCAN": 1.21, "PBEsol": 1.19, "RPBE": 1.11}, "activation energy, with its formation, eV": {"r²SCAN": 6.8, "PBEsol": 6.63, "RPBE": 5.94, "spread": "0.87 eV, or 13% of their mean size"}, "r²SCAN migration volume": 6.8, "rates": {"r²SCAN unstable mode, i THz": 3.9, "r²SCAN Vineyard prefactor from form 1, in the fixed cell, THz": 0.96, "prefactor with thermal expansion, as used, THz": 10.0, "prefactor in a method with another limiting hop or lowest form, from r²SCAN's vibrations of those, with thermal expansion, as used, THz": {"PBEsol": 6.3}, "log10 of the passages over one such saddle each way, per second, over the number of defects in the lowest form": {"100 °C": {"r²SCAN": -6.1, "PBEsol": -8.9, "RPBE": -5.0, "spread": 3.9}, "300 °C": {"r²SCAN": 0.6, "PBEsol": -1.3, "RPBE": 1.3, "spread": 2.6}, "400 °C": {"r²SCAN": 2.4, "PBEsol": 0.8, "RPBE": 3.0, "spread": 2.2}}}, "log10 of the defect's own diffusion coefficient at 300 °C, in cm²/s": {"r²SCAN": -14.7, "PBEsol": -16.1, "RPBE": -13.8}, "limiting saddle, in r²SCAN": {"moving atoms": [{"element": "Ni", "off the straight line": 0.01, "neighbours": {"Al": "2 at 2.34, 1 at 2.36", "Ni": "1 at 2.42, 2 at 2.44"}, "Bader charge": -1.04, "Bader volume": 18.5}], "structure": {"elements, in order": "Al79Ni55", "positions": [[-12.0208, -6.9382, -9.7656], [-10.1572, -5.7, -7.9877], [-12.008, -6.8903, -4.9478], [-11.8801, -4.7053, -1.7783], [-12.0218, -6.9367, 0.01], [-12.0192, -4.625, -11.4639], [-10.0096, -5.7853, -12.8559], [-8.0209, -6.9334, -9.717], [-7.9789, -4.6158, -6.5588], [-6.0083, -5.7918, -8.0176], [-8.0115, -6.9388, -4.7397], [-8.1659, -4.713, -1.7926], [-6.0001, -5.7526, -3.1462], [-8.0137, -6.9375, 0.0031], [-8.0129, -4.6321, -11.4307], [-6.0143, -5.7749, -12.89], [-10.0167, -3.467, -9.7656], [-10.0323, -1.1496, -6.5778], [-8.0282, -2.3055, -8.0165], [-10.0518, -3.502, -4.9477], [-10.0196, -1.161, -1.7143], [-8.0147, -2.3298, -3.1554], [-10.0185, -3.4669, 0.01], [-10.0221, -1.1551, -11.4404], [-8.0099, -2.3199, -12.8905], [-3.9969, -6.9331, -9.7017], [-4.0076, -4.6555, -6.5889], [-13.8613, -5.7003, -7.9519], [-4.0059, -6.9392, -4.847], [-4.0004, -4.6296, -1.7114], [-14.0046, -5.7585, -3.1401], [-4.0085, -6.9342, -0.0036], [-4.0136, -4.6262, -11.4382], [-14.0276, -5.7765, -12.8879], [-6.016, -3.4775, -9.7044], [-6.0132, -1.154, -6.5847], [-3.9969, -2.3181, -8.0157], [-5.9765, -3.4536, -4.8848], [-6.0132, -1.1539, -1.7214], [-3.9913, -2.3213, -3.1631], [-6.0204, -3.4731, -0.0406], [-6.006, -1.1581, -11.4443], [-4.0065, -2.3125, -12.8938], [-8.0178, 0.0034, -9.727], [-14.0355, -8.0834, -6.5778], [-12.0325, -9.2411, -8.0165], [-8.0138, 0.0011, -4.8645], [-14.0193, -8.0887, -1.7143], [-12.0046, -9.2405, -3.1554], [-8.0097, -0.0013, -0.0058], [-14.0257, -8.0895, -11.4404], [-12.0109, -9.2497, -12.8905], [-2.007, -3.467, -9.7505], [-1.978, -1.1401, -6.5889], [-12.009, -2.4921, -7.9519], [-1.9887, -3.4775, -5.0212], [-1.9969, -1.1593, -1.7114], [-12.0303, -2.3388, -3.1402], [-1.9942, -3.4743, -0.0312], [-2.0063, -1.1496, -11.4382], [-12.0262, -2.3099, -12.8879], [-4.0024, 0.0102, -9.7044], [-10.007, -8.1286, -6.5588], [-8.0033, -9.2472, -8.0176], [-4.0033, -0.0359, -4.8848], [-10.0163, -7.9181, -1.7926], [-8.0331, -9.2738, -3.1462], [-4.0084, 0.0118, -0.0406], [-10.0099, -8.0911, -11.4307], [-8.0209, -9.2504, -12.89], [-0.0002, -0.0106, -9.7017], [-6.0122, -8.0931, -6.566], [-16.0237, -9.2516, -8.015], [0.0006, 0.0003, -4.847], [-6.0139, -8.0922, -1.7143], [-16.0158, -9.2561, -3.1512], [-0.0051, 0.0, -0.0037], [-6.0123, -8.0931, -11.4382], [-16.0264, -9.25, -12.8834], [-12.0173, -4.6261, -9.092], [-10.0299, -5.7735, -4.3755], [-12.1211, -4.5662, -4.1537], [-10.0184, -5.7802, -0.6006], [-12.0241, -4.6222, -13.9016], [-10.0088, -5.7857, -10.4463], [-8.0476, -4.64, -8.9711], [-6.0187, -5.7938, -5.5817], [-7.92, -4.5643, -4.177], [-6.0204, -5.7832, -0.7177], [-8.0083, -4.6223, -13.905], [-6.0144, -5.7809, -10.4342], [-10.0222, -1.1667, -9.0134], [-8.0192, -2.3134, -5.5851], [-10.012, -1.1656, -4.1549], [-8.0228, -2.3197, -0.7192], [-10.0154, -1.1527, -13.8828], [-8.0092, -2.3163, -10.4417], [-3.9925, -4.627, -9.0132], [-14.0374, -5.7996, -5.5549], [-3.9923, -4.6231, -4.161], [-14.0164, -5.7858, -0.7111], [-4.0108, -4.6206, -13.8878], [-14.03, -5.7829, -10.435], [-6.0117, -1.1548, -9.0232], [-3.9993, -2.3167, -5.5875], [-6.0138, -1.1537, -4.1601], [-4.006, -2.3128, -0.7168], [-6.0081, -1.1569, -13.8942], [-4.0146, -2.3079, -10.4428], [-14.0157, -8.0836, -9.0134], [-12.0211, -9.2449, -5.5851], [-14.0115, -8.093, -4.1548], [-12.0174, -9.2386, -0.7191], [-14.0243, -8.0965, -13.8828], [-12.0136, -9.2521, -10.4417], [-1.9951, -1.1674, -9.0132], [-12.0111, -2.2899, -5.5549], [-1.9984, -1.1696, -4.161], [-12.0126, -2.3149, -0.7111], [-2.0098, -1.1548, -13.8878], [-12.0218, -2.3046, -10.435], [-10.0204, -8.057, -8.9711], [-8.0067, -9.2372, -5.5817], [-10.0222, -8.2054, -4.177], [-8.0167, -9.241, -0.7177], [-10.016, -8.0999, -13.905], [-8.0157, -9.2474, -10.4342], [-6.0099, -8.0945, -9.0161], [-16.0281, -9.2491, -5.5746], [-6.0013, -8.0995, -4.1441], [-16.0246, -9.2511, -0.7061], [-6.0107, -8.094, -13.8825], [-16.0267, -9.2498, -10.4351], [-11.911, -4.6876, -6.5532]]}}}}, "for reference, copper's vacancy, calculated alike": {"migration barrier, eV": {"r²SCAN": 0.81, "PBEsol": 0.82, "RPBE": 0.69}, "activation energy, with its formation, eV": {"r²SCAN": 1.96, "PBEsol": 2.07, "RPBE": 1.68}}, "doubts": ["Some of these results are doubtful; see the notes after them."], "notes_on_the_results": {"doubts": ["The potential's search left paths untried or unsettled that might be lower."]}, "run_times": ["r²SCAN relaxation of the crystal, and its stresses in each functional, in our DFT code (5 atoms): 54 s on 16 vCPUs (AMD EPYC).", "r²SCAN relaxation in our DFT code (135 atoms): 12 s on 16 vCPUs (AMD EPYC).", "r²SCAN single point, with a search for lower electronic states, in our DFT code (135 atoms): 483 s on 16 vCPUs (AMD EPYC).", "PBEsol single point, with a search for lower electronic states, in our DFT code, 32 runs (134 to 135 atoms): 15 to 24 s each on one H200.", "RPBE single point, with a search for lower electronic states, in our DFT code, 30 runs (134 to 135 atoms): 15 to 28 s each on one H200.", "r²SCAN vibrations in our DFT code, 6 runs (134 to 135 atoms): 14 to 942 s each on one H200.", "search for forms and paths on a learned potential (134 atoms): 7,135 s on 16 vCPUs (Intel Xeon).", "r²SCAN single points on proposed structures in our DFT code, 9 runs (134 atoms): 250 to 353 s each on 16 vCPUs (AMD EPYC).", "r²SCAN relaxation in our DFT code, 16 runs (134 atoms): 8 to 14 s each on one H200.", "r²SCAN climbing-image elastic band in our DFT code, 15 runs (134 atoms): 20 to 32 s each on one H200.", "r²SCAN single point, with a search for lower electronic states, in our DFT code, 31 runs (134 atoms): 25 to 48 s each on one H200.", "RPBE single point, with a search for lower electronic states, in our DFT code, 2 runs (134 atoms): 22 to 24 s each on one H100."]}